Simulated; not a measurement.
{"material": "Cmc2₁ HfGeTe₄(010) on R-3m Ge₄As₂Te₇(0001)", "family": "junctions of semiconductors and insulators", "design": {"substrate": "Ge4As2Te7", "film": "HfGeTe4", "fit": 1}, "method": "One abrupt interface between two stoichiometric slabs in vacuum, at 0 K, with the film strained to the substrate. Indices are on the axes of each space group's standard setting. Each crystal was relaxed beforehand in r²SCAN+rVV10 in VASP. The learned potential PET-MAD ranked its faces and endings, and with D3 chose the arrangement, and but for magnetic metals and some other magnets set the film's thinning and inner displacements and each slab's far face, which DFT holds as they are. r²SCAN+rVV10 in our DFT code (PAW, 480 eV, dipole correction) relaxed up to 6 Å on each side of the interface, and the same atoms of each slab alone, for up to three pairs of endings. The values are those of the pair with the highest work of separation less the cost of its two cuts, which is the potential's less what the bare slabs gain in DFT. Band edges are those of the unstrained bulk crystals in HSE06, plus any spin–orbit shift, lined up by the atoms' potentials in each slab's middle, and followed to the interface along any field there. The spin–orbit shifts of Ge₄As₂Te₇ and HfGeTe₄ are HSE06's own, on that build. They're how far the whole zone's edges move, against the mean potential, when the coupling is turned on.", "check_against_measurements": {"summary": "The valence offsets were compared with published measurements on 103 pairs, whatever face was measured, and the conduction offsets on 40, many of them derived from measured gaps. They were 0.91 and 0.93 eV off (root mean square). Half of the valence offsets were within 0.38 eV, but 19 missed by over 1 eV, and the worst by 3.9 eV. Sorted afterwards, those with a face that is said to be made neutral by a partly filled plane, or with a warning of a field, did no better than predicting no change, and those with a gap of over 6 eV were about 1.2 eV off. The work and the dipole are unchecked. About a fifth of the library was added after this comparison: most of its magnets, ordered alloys and semimetals, every crystal of over 24 atoms, and those with Pr, Nd or a noble gas.", "properties": {"valence offset": {"bar": "missed, with a mean error in a change of 0.92 eV, against a bar of 0.35 and 1.76 for predicting no change", "least_change_taken_as_resolved": "0.95 eV"}, "conduction offset": {"bar": "missed, with a mean error in a change of 0.70 eV, against a bar of 0.35 and 1.42 for predicting no change", "least_change_taken_as_resolved": "0.95 eV"}}}, "known_limit": "Our DFT code often warns that a k-mesh, which is shifted off Γ, lacks the crystal's symmetry. For 107 bulk crystals with that warning, the HSE06 gaps were within 0.1 eV of VASP's. Its effect on the slabs is untested.", "warnings": ["Nothing tests how far the two crystals would react in time, or whether this interface could be grown. Other faces, endings or oxygen contents can give very different values."], "caution": "Some of these results are doubtful; see the notes after them.", "substrate": {"formula": "Ge4As2Te7", "space_group": "R-3m", "lattice_lengths_A": [4.142, 4.142, 70.963], "face": "(0001)", "cells_in_the_ending": 1, "outer_planes_before_relaxing": "Te, As at 1.5 Å", "on_the_relaxed_bare_face": "each element's outermost atom lies at a depth of 0.0 Å for Te, 1.5 Å for As and 5.1 Å for Ge", "hse06_gap_eV": 0.12, "r2scan_rvv10_gap_without_spin_orbit_coupling_eV": 0.11, "spin_orbit_coupling_included": true, "bare_ionisation_energy_eV": 4.51, "bare_electron_affinity_eV": 4.38}, "film": {"formula": "HfGeTe4", "space_group": "Cmc2_1", "lattice_lengths_A": [3.98, 16.195, 11.036], "face": "(010)", "cells_in_the_ending": 1, "outer_planes_before_relaxing": "Te, Te at 1.3 Å, Te at 1.6 Å, Hf at 2.2 Å", "on_the_relaxed_bare_face": "each element's outermost atom lies at a depth of 0.0 Å for Te, 2.1 Å for Hf and 3.3 Å for Ge", "note": "The lattice lengths are the unstrained crystal's, and the bare levels the strained film's.", "hse06_gap_eV": 0.62, "r2scan_rvv10_gap_without_spin_orbit_coupling_eV": 0.48, "spin_orbit_coupling_included": true, "bare_ionisation_energy_eV": 4.69, "bare_electron_affinity_eV": 4.07}, "fit": "2 cells of HfGeTe₄(010) on 6 of Ge₄As₂Te₇(0001), with [100] along [1-210], in 89.2 Å² and 150 atoms; the film is strained by +4.1% and −2.5% in the plane and −0.5% along its normal", "values": {"valence_offset_eV": -0.17, "conduction_offset_eV": 0.33, "work_of_separation_J_per_m2": 0.21, "shortest_distance_across_A": 3.48, "interface_dipole_eV": 0.01, "alignment": "straddling (type I), with the lower conduction edge in Ge₄As₂Te₇ and the higher valence edge in Ge₄As₂Te₇"}, "standard_errors": {}, "definitions": {"valence_offset_eV": "The film's valence edge less the substrate's.", "conduction_offset_eV": "The film's conduction edge less the substrate's.", "work_of_separation_J_per_m2": "The energy to part the interface into two relaxed slabs, with the film still strained.", "shortest_distance_across_A": "The shortest distance between an atom of the substrate and one of the film.", "interface_dipole_eV": "How far joining raises the film's levels against the substrate's, from where a common vacuum level puts them."}, "search": ["the learned potential PET-MAD, with D3's dispersion, relaxed 32 placings, and has a work of separation of 0.20 J/m² for this one", "Ge₄As₂Te₇ ends, before relaxing and in one cell of its face, in Te, As at 1.5 Å", "HfGeTe₄ ends, before relaxing and in one cell of its face, in Te, Te at 1.3 Å, Te at 1.6 Å, Hf at 2.2 Å"], "other_endings": [], "bonding": "shortest distance across 3.48 Å (Te–Te, the film's atom first); contacts within 1.17 times their covalent radii and 0.7 Å of both atoms' shortest: none", "structure": {"cell_A": [[4.142, 0.0, 0.0], [0.0, 21.524, 0.0], [0.0, 0.0, 60.48]], "symbols": "Te As Te Ge Te Ge Te Ge Te Ge Te As Te Te As Te Ge Te Ge Te Ge Te Ge Te As Te Te As Te Ge Te Ge Te Ge Te Ge Te As Te Te As Te Ge Te Ge Te Ge Te Ge Te As Te Te As Te Ge Te Ge Te Ge Te Ge Te As Te Te As Te Ge Te Ge Te Ge Te Ge Te As Te Te Te Te Hf Te Ge Ge Te Hf Te Te Te Te Te Te Hf Te Ge Ge Te Hf Te Te Te Te Te Te Hf Te Ge Ge Te Hf Te Te Te Te Te Te Hf Te Ge Ge Te Hf Te Te Te Te Te Te Hf Te Ge Ge Te Hf Te Te Te Te Te Te Hf Te Ge Ge Te Hf Te Te Te", "substrate_atoms": 78, "positions_from_the_learned_potential_A": [[0.0, 0.0, 6.78], [0.0, 2.39, 8.32], [2.08, 1.2, 10.15], [0.0, 0.0, 11.82], [0.0, 2.39, 13.61], [2.07, 1.2, 15.33], [0.0, 0.0, 17.09], [0.0, 2.39, 18.85], [2.07, 1.2, 20.56], [2.07, 3.59, 22.36], [0.0, 2.39, 24.03], [2.06, 1.19, 25.86], [2.05, 3.61, 27.41], [2.07, 3.59, 6.78], [2.07, 5.98, 8.32], [0.0, 4.78, 10.15], [2.07, 3.59, 11.82], [2.07, 5.98, 13.61], [4.14, 4.78, 15.33], [2.07, 3.59, 17.09], [2.07, 5.98, 18.85], [4.14, 4.78, 20.56], [4.14, 7.17, 22.36], [2.06, 5.98, 24.03], [0.0, 4.81, 25.9], [4.14, 7.18, 27.45], [0.0, 7.18, 6.78], [0.0, 9.57, 8.32], [2.08, 8.37, 10.15], [0.0, 7.17, 11.82], [0.0, 9.57, 13.61], [2.07, 8.37, 15.33], [0.0, 7.17, 17.09], [0.0, 9.57, 18.85], [2.07, 8.37, 20.56], [2.07, 10.76, 22.36], [4.14, 9.57, 24.05], [2.06, 8.37, 25.9], [2.05, 10.75, 27.41], [2.07, 10.76, 6.78], [2.07, 13.15, 8.32], [0.0, 11.96, 10.15], [2.07, 10.76, 11.82], [2.07, 13.15, 13.61], [4.14, 11.96, 15.33], [2.07, 10.76, 17.09], [2.07, 13.15, 18.85], [4.14, 11.96, 20.56], [4.14, 14.35, 22.36], [2.06, 13.15, 24.02], [4.14, 11.95, 25.88], [0.0, 14.43, 27.36], [0.0, 14.35, 6.78], [0.0, 16.74, 8.32], [2.08, 15.55, 10.15], [0.0, 14.35, 11.82], [0.0, 16.74, 13.61], [2.07, 15.55, 15.33], [0.0, 14.35, 17.09], [0.0, 16.74, 18.85], [2.07, 15.55, 20.56], [2.07, 17.94, 22.36], [0.0, 16.72, 23.98], [2.07, 15.59, 25.84], [2.07, 17.95, 27.4], [2.07, 17.94, 6.78], [2.07, 20.33, 8.32], [0.0, 19.13, 10.15], [2.07, 17.94, 11.82], [2.07, 20.33, 13.61], [4.14, 19.13, 15.33], [2.07, 17.94, 17.09], [2.07, 20.33, 18.85], [4.14, 19.13, 20.56], [4.14, 21.52, 22.36], [2.07, 20.33, 24.01], [0.0, 19.12, 25.85], [0.01, 21.43, 27.35], [1.88, 17.95, 53.7], [1.87, 4.76, 52.44], [3.94, 20.58, 52.13], [3.95, 6.82, 51.61], [3.94, 2.27, 50.42], [1.87, 20.95, 50.41], [3.94, 4.81, 49.66], [1.88, 18.41, 49.64], [1.87, 1.45, 48.45], [1.87, 4.42, 47.96], [3.94, 20.9, 47.68], [3.94, 1.76, 46.32], [3.95, 17.9, 45.7], [3.94, 4.76, 44.34], [1.87, 20.56, 44.06], [1.88, 6.83, 43.57], [1.87, 2.25, 42.37], [3.95, 20.94, 42.35], [1.87, 4.8, 41.62], [3.94, 18.4, 41.6], [3.94, 1.45, 40.4], [3.94, 4.42, 39.9], [1.87, 20.9, 39.62], [1.87, 1.76, 38.26], [1.88, 17.9, 37.64], [1.87, 4.76, 36.28], [3.95, 20.56, 36.0], [3.95, 6.83, 35.53], [3.94, 2.28, 34.37], [1.87, 20.94, 34.31], [3.94, 4.83, 33.58], [1.88, 18.41, 33.53], [1.87, 1.46, 32.41], [1.86, 4.46, 31.85], [3.94, 20.95, 31.52], [3.94, 1.91, 30.36], [1.88, 7.18, 53.7], [1.87, 15.52, 52.44], [3.94, 9.82, 52.13], [3.95, 17.58, 51.61], [3.94, 13.03, 50.42], [1.87, 10.19, 50.41], [3.94, 15.57, 49.66], [1.88, 7.65, 49.64], [1.87, 12.22, 48.45], [1.87, 15.19, 47.96], [3.94, 10.14, 47.68], [3.94, 12.52, 46.32], [3.95, 7.14, 45.7], [3.94, 15.52, 44.34], [1.87, 9.8, 44.06], [1.88, 17.59, 43.57], [1.87, 13.02, 42.37], [3.95, 10.18, 42.35], [1.87, 15.56, 41.62], [3.94, 7.64, 41.6], [3.94, 12.22, 40.4], [3.94, 15.19, 39.9], [1.87, 10.14, 39.62], [1.87, 12.52, 38.26], [1.88, 7.14, 37.64], [1.87, 15.52, 36.28], [3.95, 9.8, 36.0], [3.95, 17.59, 35.51], [3.96, 13.03, 34.33], [1.87, 10.18, 34.31], [3.95, 15.57, 33.53], [1.87, 7.64, 33.56], [1.89, 12.17, 32.37], [1.88, 15.17, 31.81], [3.95, 10.09, 31.57], [3.97, 12.5, 30.29]], "relaxed_positions_A": [[0.0, 0.0, 6.78], [0.0, 2.39, 8.32], [2.08, 1.2, 10.15], [0.0, 0.0, 11.82], [0.0, 2.39, 13.61], [2.07, 1.2, 15.33], [0.0, 0.0, 17.09], [0.0, 2.39, 18.85], [2.07, 1.2, 20.56], [2.07, 3.59, 22.36], [0.01, 2.36, 24.07], [2.06, 1.24, 25.89], [2.05, 3.59, 27.43], [2.07, 3.59, 6.78], [2.07, 5.98, 8.32], [0.0, 4.78, 10.15], [2.07, 3.59, 11.82], [2.07, 5.98, 13.61], [4.14, 4.78, 15.33], [2.07, 3.59, 17.09], [2.07, 5.98, 18.85], [4.14, 4.78, 20.56], [4.14, 7.17, 22.36], [2.06, 5.95, 24.05], [0.0, 4.86, 25.92], [4.14, 7.16, 27.46], [0.0, 7.18, 6.78], [0.0, 9.57, 8.32], [2.08, 8.37, 10.15], [0.0, 7.17, 11.82], [0.0, 9.57, 13.61], [2.07, 8.37, 15.33], [0.0, 7.17, 17.09], [0.0, 9.57, 18.85], [2.07, 8.37, 20.56], [2.07, 10.76, 22.36], [4.14, 9.54, 24.08], [2.05, 8.42, 25.92], [2.05, 10.72, 27.43], [2.07, 10.76, 6.78], [2.07, 13.15, 8.32], [0.0, 11.96, 10.15], [2.07, 10.76, 11.82], [2.07, 13.15, 13.61], [4.14, 11.96, 15.33], [2.07, 10.76, 17.09], [2.07, 13.15, 18.85], [4.14, 11.96, 20.56], [4.14, 14.35, 22.36], [2.06, 13.12, 24.06], [4.14, 12.0, 25.9], [0.01, 14.41, 27.39], [0.0, 14.35, 6.78], [0.0, 16.74, 8.32], [2.08, 15.55, 10.15], [0.0, 14.35, 11.82], [0.0, 16.74, 13.61], [2.07, 15.55, 15.33], [0.0, 14.35, 17.09], [0.0, 16.74, 18.85], [2.07, 15.55, 20.56], [2.07, 17.94, 22.36], [0.0, 16.7, 24.01], [2.07, 15.66, 25.87], [2.08, 17.94, 27.42], [2.07, 17.94, 6.78], [2.07, 20.33, 8.32], [0.0, 19.13, 10.15], [2.07, 17.94, 11.82], [2.07, 20.33, 13.61], [4.14, 19.13, 15.33], [2.07, 17.94, 17.09], [2.07, 20.33, 18.85], [4.14, 19.13, 20.56], [4.14, 21.52, 22.36], [2.07, 20.3, 24.05], [0.01, 19.18, 25.87], [0.02, 21.43, 27.39], [1.89, 17.96, 53.73], [1.88, 4.78, 52.47], [3.95, 20.59, 52.16], [3.95, 6.83, 51.64], [3.95, 2.28, 50.46], [1.88, 20.97, 50.44], [3.95, 4.82, 49.7], [1.88, 18.42, 49.68], [1.88, 1.47, 48.49], [1.88, 4.44, 48.0], [3.95, 20.91, 47.72], [3.95, 1.77, 46.36], [3.95, 17.92, 45.73], [3.94, 4.77, 44.38], [1.88, 20.57, 44.1], [1.88, 6.85, 43.61], [1.88, 2.27, 42.4], [3.95, 20.95, 42.38], [1.87, 4.81, 41.65], [3.95, 18.41, 41.64], [3.95, 1.47, 40.43], [3.95, 4.44, 39.94], [1.88, 20.91, 39.66], [1.88, 1.77, 38.3], [1.88, 17.92, 37.68], [1.87, 4.77, 36.32], [3.95, 20.57, 36.04], [3.95, 6.84, 35.56], [3.94, 2.29, 34.37], [1.88, 20.97, 34.34], [3.94, 4.84, 33.58], [1.88, 18.42, 33.57], [1.87, 1.47, 32.41], [1.87, 4.47, 31.86], [3.95, 20.96, 31.56], [3.94, 1.89, 30.34], [1.89, 7.2, 53.73], [1.88, 15.54, 52.47], [3.95, 9.83, 52.16], [3.95, 17.59, 51.64], [3.95, 13.05, 50.46], [1.88, 10.2, 50.44], [3.95, 15.58, 49.7], [1.88, 7.66, 49.68], [1.88, 12.23, 48.49], [1.88, 15.2, 48.0], [3.95, 10.15, 47.72], [3.95, 12.53, 46.36], [3.95, 7.15, 45.73], [3.94, 15.54, 44.38], [1.88, 9.81, 44.1], [1.88, 17.61, 43.61], [1.88, 13.03, 42.4], [3.95, 10.19, 42.38], [1.87, 15.57, 41.65], [3.95, 7.65, 41.64], [3.95, 12.23, 40.43], [3.95, 15.2, 39.94], [1.88, 10.15, 39.66], [1.88, 12.53, 38.3], [1.88, 7.15, 37.68], [1.87, 15.54, 36.32], [3.95, 9.81, 36.04], [3.95, 17.59, 35.53], [3.96, 13.04, 34.32], [1.88, 10.2, 34.34], [3.95, 15.59, 33.53], [1.88, 7.65, 33.6], [1.89, 12.18, 32.38], [1.88, 15.18, 31.8], [3.94, 10.09, 31.62], [3.97, 12.47, 30.27]], "largest_force_eV_per_A": 0.018}, "notes_on_the_results": {"warnings": ["Spin–orbit coupling may close or invert Ge₄As₂Te₇'s gap, so its edges may be out by a few tenths of an eV.", "The comparison with measurements had no search of the whole zone, and took every spin–orbit shift from r²SCAN, so it doesn't test how the edges of Ge₄As₂Te₇ and HfGeTe₄ are found here."]}, "run_times": ["structure search with the learned potential PET-MAD and D3 (150 atoms): 241 s on 16 vCPUs (AMD EPYC).", "r²SCAN+rVV10 potentials and edges of a bulk crystal in our DFT code, 2 runs (12 to 13 atoms): 8 to 13 s each on 16 vCPUs (AMD EPYC, Intel Xeon).", "HSE06 band edges of a bulk crystal in our DFT code, 2 runs (12 to 13 atoms): 43 to 47 s each on 16 vCPUs (AMD EPYC, Intel Xeon).", "r²SCAN+rVV10 relaxation of a slab in our DFT code, 3 runs (72 to 150 atoms): 70 to 1,025 s each on 16 vCPUs (AMD EPYC, Intel Xeon).", "r²SCAN+rVV10 single point of a slab in our DFT code, 3 runs (72 to 150 atoms): 57 to 637 s each on 16 vCPUs (AMD EPYC, Intel Xeon).", "HSE06 band edges of Ge₄As₂Te₇, at listed points and over the zone, in our DFT code (13 atoms): 103 s on 16 vCPUs (AMD EPYC).", "HSE06 band edges of Ge₄As₂Te₇ over the zone, without and with spin–orbit coupling, each started from r²SCAN, in our DFT code (13 atoms): 436 s on 16 vCPUs (Intel Xeon).", "HSE06 band edges of HfGeTe₄, at listed points and over the zone, in our DFT code (12 atoms): 35 s on 16 vCPUs (Intel Xeon).", "HSE06 band edges of HfGeTe₄ over the zone, without and with spin–orbit coupling, each started from r²SCAN, in our DFT code (12 atoms): 286 s on 16 vCPUs (Intel Xeon)."]}